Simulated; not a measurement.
{"formula": "SrSb2F12", "space_group": "P-1", "property": "lattice thermal conductivity", "of": {"temperature_K": 300}, "method": {"name": "the phonons' Boltzmann equation with three-phonon, four-phonon and isotope scattering, and wave-like tunnelling between branches, on forces from r²SCAN+rVV10", "program": "The DFT code, phono3py 4.13 and FourPhonon 1.3, with our own scripts for the force constants", "known_error": "Our test against measurement left out runs that failed such a check."}, "notes": ["The crystal is taken as perfectly ordered, and any mixing of its elements on one kind of site, as in a solid solution, would usually lower the conductivity, and greatly if their masses differ widely.", "An element's sites are numbered in the order in which the structure lists them.", "Wavevectors q are in the reciprocal axes of the conventional cell.", "The values leave out spin–orbit coupling.", "The remaining notes are on the crystal's structure and ground state.", "The gap of a halide in r²SCAN+rVV10 is typically 25 to 35% too narrow, by our tests."], "caution": "Some of these results are doubtful; see the notes after them.", "structure": {"cell": {"a": 4.785, "b": 4.815, "c": 8.762, "alpha": 100.92, "beta": 91.37, "gamma": 97.77}, "sites": [["Sr", "1a", 0, 0, 0], ["Sb", "2i", 0.4113, 0.3062, 0.7246], ["F", "2i", 0.1704, 0.9541, 0.717], ["F", "2i", 0.1295, 0.4531, 0.8615], ["F", "2i", 0.2404, 0.4049, 0.555], ["F", "2i", 0.3559, 0.3358, 0.2115], ["F", "2i", 0.3041, 0.8594, 0.3832], ["F", "2i", 0.4425, 0.7946, 0.0872]], "relaxed_in": "r²SCAN+rVV10", "starting_structure": "a guess, made by putting other elements into another crystal's structure, and relaxing or resizing it with learned potentials"}, "values": {"conductivity_W_per_m_K": null}, "ground_state": {"method": "r²SCAN+rVV10", "program": "dft", "energy_above_hull_meV_per_atom": 0, "magnetic_order": "none"}, "notes_on_the_results": {"notes": ["The conductivity isn't settled, since much of the heat would pass by tunnelling between modes, which this method overestimates in a crystal of weakly bound layers, chains or molecules.", "The solution itself came to 0.87 W/(m K), as a mean over directions. That and the figures below may be far off, and count as no values. The force constants were fitted to the forces in 142 randomly displaced supercells, with Born charges found by perturbation theory with r²SCAN.", "By direction, the solution came to 0.98 W/(m K) along a, 0.91 along b and 0.73 along c, and its principal values are 0.70, 0.92 and 0.98. The lowest lies 10° from the normal to a and b. The lowest isn't settled, since much of it is tunnelling between modes, which this method overestimates across weakly bound layers or chains.", "The heat capacity is 2.57 MJ/(m³ K). In displacements as large as classical thermal motion's, the cubic forces are 16% of the harmonic ones. The strongest bonds set that figure, which says little of a loosely held atom. Over all the modes, most of which carry little heat, the phonons' widths are on average 5.3% of their frequencies. Four-phonon collisions make 19% of the scattering of those that carry the heat.", "Half of the heat is carried by phonons below 49 cm⁻¹, and nine tenths below 322, in a spectrum that reaches 721 and whose widest gap runs from 348 to 504. Half is carried by free paths of over 2.6 nm, in modes that hold 2.1% of the heat capacity. Half is carried by phonons that are faster than 1.7 km/s, and half by those that live longer than 1.6 ps. These medians follow whichever modes still carry the heat, so more scattering can raise them.", "By frequency, in steps of 100 cm⁻¹ from zero, the shares of the heat are 71, 9, 8, 3, 0, 2 and 5%, with 1% above 700. By branch, counted from the lowest at each wavevector, the first 6 carry 16, 22, 21, 6, 3 and 2%, and the other 39 together 31%.", "These are the 8 modes with the largest shares of the heat on this mesh of 495 wavevectors, each with its number of equivalent wavevectors, its frequency, speed and lifetime, and their joint share: branch 3 at q = (1/11, 0, 0), ×2, 23 cm⁻¹, 3.6 km/s, 9.6 ps, 2.7%; branch 3 at q = (0, 0, 1/5), ×2, 24 cm⁻¹, 2.9 km/s, 9.8 ps, 2.3%; branch 1 at q = (0, 0, 1/5), ×2, 12 cm⁻¹, 2.0 km/s, 14 ps, 1.5%; branch 2 at q = (1/11, 0, 0), ×2, 13 cm⁻¹, 2.4 km/s, 12 ps, 1.4%; branch 3 at q = (0, 1/9, −1/5), ×2, 34 cm⁻¹, 3.1 km/s, 5.0 ps, 1.3%; branch 3 at q = (1/11, −1/9, 0), ×2, 32 cm⁻¹, 3.4 km/s, 4.2 ps, 1.2%; branch 3 at q = (0, 1/9, 0), ×2, 26 cm⁻¹, 3.1 km/s, 4.3 ps, 1.2%; branch 2 at q = (0, 1/9, 0), ×2, 16 cm⁻¹, 2.1 km/s, 8.0 ps, 1.1%. The modes nearest Γ also stand for the longer waves that the mesh misses, so their shares, and those of the lowest frequencies, depend on the mesh. The four-phonon rates are sampled at random, so the lifetime and share of a mode that is scattered mostly that way can be far off.", "It would be 26% higher without four-phonon scattering, the same with one isotope of each element, and the same by relaxation times, which treat every collision as resisting the flow. Tunnelling between modes gives 33% of it, or 0.29 W/(m K), which is left out of the shares of the heat above. Our own correction for the longest sound waves, which phono3py's mesh samples poorly, gives 7% of the conductivity. In grains of 100 nm, whose walls scatter every phonon, it is 0.83 W/(m K), or 95% as much. That includes 0.29 W/(m K) of tunnelling, which was calculated again with the walls' scattering added to the modes' widths. Of the heat in those grains, tunnelling aside, half is carried below 53 cm⁻¹ and nine tenths below 333, and the lowest three branches carry 56%. Tunnelling isn't calculated again for the mean values without four-phonon scattering and with one isotope of each element, but is held at 0.29 W/(m K).", "By the fitted force constants, the lowest optical mode at Γ is 56 cm⁻¹, with 51% of its kinetic energy on Sb and 49% on F (11% on F2 and 11% on F1); and the lowest mode of the waves that double the cell, at q = (0, 0, 1/2), is 25 cm⁻¹, moving the atoms mostly along a, with 43% of its kinetic energy on F (13% on F6), 40% on Sb and 17% on Sr. Under 40 cm⁻¹ the fit can be off by tens of cm⁻¹, and can hide a weak instability. A mode can be low because its atoms are heavy, so these shares needn't show which atom is held most loosely.", "At 300 K its phonons are strongly damped. Heat then also shifts their frequencies, which is left out, and can change the value by a third or more.", "A separate calculation of its harmonic spectrum, by frozen waves, found no imaginary mode at its own wavevectors.", "The remaining notes are on the crystal's structure and ground state.", "The crystal's relaxation moved far from the starting structure."]}, "run_times": {"this_property": ["Drawing of randomly displaced supercells: 3 s on 4 vCPUs (AMD EPYC).", "r²SCAN+rVV10 single point, 136 runs: from 6 s (60 atoms, 4 k-points) to 16 s (75 atoms, 2×2×2 k-mesh) on 16 vCPUs (AMD EPYC), summing to 23 min.", "r²SCAN+rVV10 single point, 10 runs: from 15 s to 20 s (both of those: 45 atoms, 6 k-points) on 4 vCPUs (AMD EPYC), summing to 2.9 min.", "r²SCAN DFPT permittivity and Born charges with their ground state (15 atoms, 48 k-points, further k-points of its own for the field's response): 15 s on 16 vCPUs (AMD EPYC).", "phono3py and FourPhonon, phonon Boltzmann transport with three-phonon scattering and randomly sampled four-phonon processes, after a fit of force constants to given forces (15 atoms, 495 three-phonon q-points): 13 min on 16 vCPUs (AMD EPYC).", "Together these used 9.9 vCPU-hours."]}}